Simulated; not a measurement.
{"formula": "Hf10Si7", "space_group": "P-31m", "property": "Bader charges", "method": {"name": "r²SCAN, with Bader's analysis of the density", "program": "our DFT code", "known_error": "In our tests on over 100 crystals, our DFT code's and VASP's mean charges of an element differed by 0.01 e in the median, and by about 0.3 e at most, in perchlorates, where our DFT code's match a calculation with all the electrons."}, "notes": ["Sites are numbered by element in the order of the structure's list, and are given only where an element's atoms differ by 0.05 e or more.", "A Bader charge is not an oxidation state: in a salt it's usually smaller, and in an alloy it also counts how the atoms share the space.", "Our own script averages the atoms' charges, and gives any maximum of the density on a bond between two like atoms of a non-metal or metalloid to those atoms.", "Electrons between the atoms, as in an electride, count as an atom's unless the density has a maximum there.", "The values leave out spin–orbit coupling."], "structure": {"cell": {"a": 7.967, "c": 5.586}, "sites": [["Hf", "2c", "1/3", "2/3", 0], ["Hf", "2d", "1/3", "2/3", 0.5], ["Hf", "6k", 0.2635, 0, 0.2612], ["Si", "1a", 0, 0, 0], ["Si", "6k", 0.3911, 0, 0.7539]], "relaxed_in": "r²SCAN", "starting_structure": "a guess, made by putting other elements into a known structure and scaling its cell"}, "values": {"mean_charges_e": {"Hf": 1.25, "Si": -1.78}, "charges_of_unlike_sites_e": {"Hf1": 1.09, "Hf2": 1.12, "Hf3": 1.34, "Si1": -1.68, "Si2": -1.8}, "mean_basin_volumes_Å3": {"Hf": 15.1, "Si": 22.2}}, "ground_state": {"method": "r²SCAN", "program": "our DFT code", "energy_above_hull_meV_per_atom": 82, "magnetic_order": "none"}, "run_times": {"this_property": ["Our DFT code, r²SCAN single point with Bader charges (17 atoms, 324 k-points): 26 s on 16 vCPUs (AMD EPYC)."]}}